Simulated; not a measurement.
{"film": "amorphous In–Ga–Zn oxide (In:Ga:Zn = 3:1:1)", "defect": "an added O₂ molecule", "series": "O₂ molecules in amorphous In–Ga–Zn oxide (In:Ga:Zn = 3:1:1), from site to site", "method": "Plane-wave PAW DFT in our DFT code, at the one k-point (¼, ¼, ¼) and at the film's own fixed lattice. r²SCAN found the structures, with the middle of a smooth cutoff at 330 eV in the searches and then at 540 eV. HSE06, DD-PBE0 and HISS are single points at those structures, at 510 eV. DD-PBE0 has 1/ε∞ = 0.26 of exact exchange, by the film's calculated ε∞, and HISS is a double range-separated hybrid. An even number of electrons was relaxed without spin, and then tested for a lower magnetic state in r²SCAN, but not in the hybrids. \"HSE06, relaxed\" is no single point, but has each structure converged again in HSE06. At each charge DFT relaxed starting structures about the site. Where a first round of those gave a form of the wanted sort, with an even number of electrons, a learned potential proposed more. The lowest form of that sort was taken, which needn't be the lowest in the cell. Where hops were searched, it then settled, step by step, into any lower minimum that it reaches with its charge kept, either over less than 0.2 eV or, if that minimum is no hop away, by a way no higher than its lowest hop. The film wasn't annealed about it. The two added O stay bonded: as a molecule at 0, a superoxide at −1 and a peroxide at −2. Unlike other even forms, the molecule was relaxed with spin, as a triplet, and has to keep at least 1.4 of its spin of 2 on its own atoms. Two separate added O may lie lower, and so may the charge −4, as two oxide ions. The first starts lay within about 3.5 Å of the chosen O, and were followed wherever they relaxed to. No dispersion correction was added, which would lower a molecule's energy in the film. Its turning and rattling are treated as harmonic vibrations, which is crude in a wide void. A hop moves the defect by over 1.5 Å, or changes which anions are bonded to each other. It keeps its charge all the way, and in r²SCAN has a barrier back of at least 0.15 eV. Ways on which the charge leaves for a band weren't aimed at, and don't count. A hop may only cross the void that it's in, and leaving that can take several times as much, so the lowest doesn't show how mobile it is. It starts beside its cell's widest void, so the barriers to leaving that are probably higher than those between narrower places. Only the triplet's moves to other voids were aimed at, and at most sites only to those in which the molecule has at least 1.6 of its spin. That shuts out narrow voids, and any where it shares its spin with the film's O. A way counts if it keeps 1.4 at every minimum, though it may have less at a saddle. Splitting, or bonding to the film's O as a singlet, may be easier. A hop's barrier is r²SCAN's highest saddle over the start, with no zero-point energy or correction for images. Where it has several, those within 0.1 eV of that one were tested too, and some lower ones, as where its prefactor is large. Its rate adds the waiting time over any of them that lengthens the wait by a quarter or more in some method. An untested one may still be the slowest. A rate is along that one way, and counts no time in any minimum but the start. A hop's end may fall further. A single hop may be undone, so these aren't the activation energies of diffusion. Climbing-image nudged elastic bands (NEBs) ran towards the likeliest neighbouring minima. A saddle was sought at each hump, and any that converged was relaxed down both sides, until saddles, or NEBs with no hump, joined the two ends, or a few rounds had run. The lowest hops found are given, with each sort of end in turn. Rates are from harmonic transition-state theory with quantum modes and no thermal expansion, times Skodje and Truhlar's tunnelling factor for a parabolic barrier. A prefactor is one saddle's rate divided by exp(−barrier/kT), so it includes the zero-point energy, which the barrier leaves out. Every method's rate has r²SCAN's prefactor, in which any other mode within 15 cm⁻¹ of zero counts as 15. The modes are the whole cell's, at the lower cutoff. Structures and charges are r²SCAN's. A way that was still unjoined after a few rounds of NEBs was dropped, unless those put it under every joined hop, in which case more were run. In, Ga and Zn count as bonded to O, F or N within 2.65, 2.35 and 2.5 Å, and to Cl within 0.35 more. Two anions are bonded within 2.1 Å, or 2.3 with Cl. A metal's count of O leaves out an added O₂. Its bond to O is broken or made if it passes that length by 0.15 Å on both sides.", "film's_making": "The film is modelled by 8 cubic, periodic and stoichiometric cells of 168 atoms, with no surface and no hydrogen of their own. A learned potential cooled each from a melt, at 10 K/ps from 1,900 to 700 K, at no pressure. r²SCAN relaxed the cells to zero pressure, though a cube keeps a shear stress of about 1 GPa, and aged them: it put a vacancy (neutral, and +2) or a proton at each O, or a hydride beside each metal atom, relaxed, undid that and relaxed again, and kept any form that was over 0.04 eV lower with no O–O or metal–metal bond. A wider search can still find lower ones. A sputtered or ALD film isn't made so, and its structure may differ.", "known_errors": "At 14 sites of seven such defects in two compositions, r²SCAN's search was repeated with about twice the starts and paths. Two, of F and Cl in an O's place, found lower starts and hadn't ended. Of the others' 14 lowest barriers, eight stayed within 0.05 eV, and six fell, by 3 to 23%, so a lower hop is often missed. Converged again in cells four times as large, in r²SCAN at the lower cutoff, 13 barriers moved by 0.06 eV (root mean square; 4% of their mean), and one of them by about 20%. Another, which moves 26 atoms, didn't converge there. At the same structures, 94 r²SCAN barriers, none of them O₂'s, differed in VASP by 0.05 eV (root mean square; 4% of their mean), and the oxide ion's by 9%. Against the RPA at the same structures, 131 barriers of F, Cl, N₂ and the oxide ion differed by 8% in r²SCAN, 4% in HSE06, 5% in DD-PBE0 and 14% in HISS (root mean squares, over their mean of 1.3 eV). These defects' prefactors weren't tested, and nor was the harmonic approximation.", "lab_check": "We know of no measured barrier or rate that is surely this defect's, so these values are unchecked.", "cell": {"atoms": "In42 Ga14 Zn14 O98", "side_Å": 13.04, "film's_density_g/cm³": 6.27}, "site": "cell 6, site 88, an O that was chosen beside its cell's widest void", "charges": [{"charge": "0", "start": {"it_is": "a triplet O₂ molecule", "bonds": ["O–O at 1.212 Å"], "its_anions": [{"atom": "O", "its_metals_(and_how_many_O_each_has)": "none", "Bader_charge_e": -0.04, "spin": 0.93}, {"atom": "O", "its_metals_(and_how_many_O_each_has)": "none", "Bader_charge_e": -0.1, "spin": 0.87}]}, "other_charges'_lowest_forms,_with_electrons_at_the_conduction_edge": {"−1": {"away_Å": 1.4, "over_this_start,_with_that_move_but_no_barrier_eV": {"r²SCAN": -0.39, "HSE06": -0.68, "DD-PBE0": -1.03, "HISS": -1.29, "HSE06, relaxed": -0.72}}, "−2": {"away_Å": 5.6, "over_this_start,_with_that_move_but_no_barrier_eV": {"r²SCAN": -0.34, "HSE06": -0.79, "DD-PBE0": -1.49, "HISS": -1.88, "HSE06, relaxed": -0.86}}}, "search": "12 relaxations at neighbouring places, 8 NEBs and 7 saddles, some of which may be the same", "hops": [{"hop": "O₂ moves to another place", "its_move_Å": 5.29, "saddles_on_the_way": 1, "film's_change": {"furthest_move": "O by 5.34 Å", "move_over_0.5_Å": "3 O", "bonds_broken": "1 Ga–O"}, "saddle": {"its_unstable_mode_moves_most": "O", "bonds": ["O–O at 1.241 Å"], "its_anions": [{"atom": "O", "its_metals_(and_how_many_O_each_has)": "Ga at 2.29 Å (4 O)", "Bader_charge_e": -0.21, "spin": 0.73}, {"atom": "O", "its_metals_(and_how_many_O_each_has)": "none", "Bader_charge_e": -0.08, "spin": 0.88}], "atoms_within_3.5_Å_of_the_moving_O_xyz": "O 0.00 0.00 0.00; O -0.24 -0.52 -1.10; O 0.44 -2.34 0.44; O 2.45 0.41 0.36; Zn 2.08 -1.31 -0.55; O -0.37 1.96 -1.58; Ga -1.33 -2.26 -0.08; In -2.26 1.18 -0.75; O -1.21 2.15 1.00; O -2.52 -0.87 -0.34; Ga 0.24 2.84 -0.03; Ga 1.89 1.04 1.96; O 1.84 -0.26 -2.25; O 0.46 0.49 2.94; Ga 0.48 0.89 -2.85; O 1.49 2.76 1.37; Ga -1.02 1.64 2.84", "imaginary_wavenumber_cm⁻¹": 100}, "end": {"it_is": "a triplet O₂ molecule", "bonds": ["O–O at 1.205 Å"], "its_anions": [{"atom": "O", "its_metals_(and_how_many_O_each_has)": "none", "Bader_charge_e": -0.05, "spin": 0.92}, {"atom": "O", "its_metals_(and_how_many_O_each_has)": "none", "Bader_charge_e": -0.07, "spin": 0.89}]}, "end_over_the_start_eV": {"r²SCAN": 0.3, "HSE06": 0.18, "DD-PBE0": 0.17, "HISS": 0.01, "HSE06, relaxed": 0.17}, "barrier_eV": {"r²SCAN": 2.02, "HSE06": 2.17, "DD-PBE0": 2.17, "HISS": 2.22, "HSE06, relaxed": 2.14}, "barrier's_range_across_methods": {"eV": 0.2, "percent_of_their_mean": 9}, "zero-point_change_eV": 0.01, "rates": {"100 °C": {"prefactor_THz": 0.96, "log10_of_the_rate_per_second": {"r²SCAN": -15.3, "HSE06": -17.3, "DD-PBE0": -17.3, "HISS": -18.0, "HSE06, relaxed": -16.9}, "range_in_decades": 2.7}, "250 °C": {"prefactor_THz": 0.98, "log10_of_the_rate_per_second": {"r²SCAN": -7.5, "HSE06": -8.9, "DD-PBE0": -8.9, "HISS": -9.4, "HSE06, relaxed": -8.6}, "range_in_decades": 1.9}, "400 °C": {"prefactor_THz": 0.99, "log10_of_the_rate_per_second": {"r²SCAN": -3.1, "HSE06": -4.2, "DD-PBE0": -4.3, "HISS": -4.6, "HSE06, relaxed": -4.0}, "range_in_decades": 1.5}}}], "barriers_of_the_other_hops_that_were_found,_in_r²SCAN_at_the_lower_cutoff_eV": [2.15], "notes": ["In r²SCAN, HSE06, DD-PBE0, HISS and relaxed HSE06, another charge's lowest form lies under the top of every hop that was found, so it may sooner change its charge in a film that has free electrons. Doing so in place may take more."]}], "note_on_the_runs": "A run of rough relaxations has up to four, with the time of all and the steps of the longest.", "run_times": ["rough r²SCAN relaxations of a search, in our DFT code, 3 runs (170 atoms): 952 to 1,703 s each on 8 vCPUs (AMD EPYC, Intel Xeon).", "rough r²SCAN bands, with their saddles and descents, in our DFT code, 8 runs (170 atoms): 354 to 5,718 s each on 8 vCPUs (AMD EPYC, Intel Xeon).", "r²SCAN saddle search and single point, in our DFT code (170 atoms): 822 s on 16 vCPUs (AMD EPYC).", "single points in HSE06, DD-PBE0, HISS, with the search for lower states, in our DFT code, 2 runs (170 atoms): 209 to 262 s each on one H100.", "HSE06 saddle search and single point, in our DFT code (170 atoms): 120 s on one H100.", "r²SCAN relaxation and single point, in our DFT code (170 atoms): 630 s on 16 vCPUs (Intel Xeon).", "HSE06 relaxation and single point, in our DFT code (170 atoms): 60 s on one H100.", "the whole cell's rough r²SCAN force constants, by finite differences, in our DFT code, 2 runs (170 atoms): 322 to 359 s each on one H100."]}